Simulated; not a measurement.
{"material": "P-1 HfZrO₄(101) [baddeleyite (-101)] on Pm-3m ScF₃(110)", "family": "junctions of semiconductors and insulators", "design": {"substrate": "ScF3", "film": "HfZrO4", "fit": 1}, "method": "One abrupt interface between two stoichiometric slabs in vacuum, at 0 K, with the film strained to the substrate. Indices are on the axes of each space group's standard setting. Each crystal was relaxed beforehand in r²SCAN+rVV10 in VASP. The learned potential PET-MAD ranked its faces and endings, and with D3 chose the arrangement, and but for magnetic metals and some other magnets set the film's thinning and inner displacements and each slab's far face, which DFT holds as they are. r²SCAN+rVV10 in our DFT code (PAW, 480 eV, dipole correction) relaxed up to 6 Å on each side of the interface, and the same atoms of each slab alone, for up to three pairs of endings. The values are those of the pair with the highest work of separation less the cost of its two cuts, which is the potential's less what the bare slabs gain in DFT. Band edges are those of the unstrained bulk crystals in HSE06, plus any spin–orbit shift from r²SCAN in VASP, lined up by the atoms' potentials in each slab's middle, and followed to the interface along any field there.", "check_against_measurements": {"summary": "The valence offsets were compared with published measurements on 103 pairs, whatever face was measured, and the conduction offsets on 40, many of them derived from measured gaps. They were 0.91 and 0.93 eV off (root mean square). Half of the valence offsets were within 0.38 eV, but 19 missed by over 1 eV, and the worst by 3.9 eV. Sorted afterwards, those with a face that is said to be made neutral by a partly filled plane, or with a warning of a field, did no better than predicting no change, and those with a gap of over 6 eV were about 1.2 eV off. The work and the dipole are unchecked. About a fifth of the library was added after this comparison: most of its magnets, ordered alloys and semimetals, every crystal of over 24 atoms, and those with Pr, Nd or a noble gas.", "properties": {"valence offset": {"bar": "missed, with a mean error in a change of 0.92 eV, against a bar of 0.35 and 1.76 for predicting no change", "least_change_taken_as_resolved": "0.95 eV"}, "conduction offset": {"bar": "missed, with a mean error in a change of 0.70 eV, against a bar of 0.35 and 1.42 for predicting no change", "least_change_taken_as_resolved": "0.95 eV"}}}, "warnings": ["Under this face, HfZrO₄'s ordered cell has planes with unlike shares of Hf and Zr, where a random alloy's are alike. So its bare levels and the values belong to this ordering and ending, and needn't be the alloy's.", "HfZrO₄ is a small ordered cell, which stands for a crystal whose mixed atoms are usually disordered. Its gap and band edges may differ from a random one's by a few tenths of an eV.", "Nothing tests how far the two crystals would react in time, or whether this interface could be grown. Other faces, endings or oxygen contents can give very different values."], "caution": "Some of these results are doubtful; see the notes after them.", "substrate": {"formula": "ScF3", "space_group": "Pm-3m", "lattice_lengths_A": [4.032, 4.032, 4.032], "face": "(110)", "cells_in_the_ending": 1, "outer_planes_before_relaxing": "F, ScF at 1.4 Å, F₂ at 2.9 Å (the cut goes through a plane of F₂, and leaves it partly filled, with F)", "on_the_relaxed_bare_face": "each element's outermost atom lies at a depth of 0.0 Å for F and 1.8 Å for Sc", "hse06_gap_eV": 8.79, "r2scan_rvv10_gap_without_spin_orbit_coupling_eV": 6.98, "spin_orbit_coupling_included": false, "bare_ionisation_energy_eV": 12.95, "bare_electron_affinity_eV": 4.16}, "film": {"formula": "HfZrO4", "space_group": "P-1", "lattice_lengths_A": [5.118, 5.194, 5.295], "face": "(101)", "cells_in_the_ending": 1, "outer_planes_before_relaxing": "O, HfO at 0.7 Å, HfO at 1.1 Å, O₂ at 1.9 Å (the cut goes through a plane of O₂, and leaves it partly filled, with O)", "on_the_relaxed_bare_face": "each element's outermost atom lies at a depth of 0.0 Å for O, 0.8 Å for Hf and 2.5 Å for Zr", "note": "The lattice lengths are the unstrained crystal's, and the bare levels the strained film's.", "hse06_gap_eV": 5.37, "r2scan_rvv10_gap_without_spin_orbit_coupling_eV": 4.29, "spin_orbit_coupling_included": true, "bare_ionisation_energy_eV": 7.33, "bare_electron_affinity_eV": 1.96}, "fit": "2 cells of HfZrO₄(101) on 3 of ScF₃(110), with [10-1] along [1-11], in 69.0 Å² and 204 atoms; the film is strained by +3.6% and −4.9% in the plane and +1.3% along its normal", "values": {"valence_offset_eV": 3.85, "conduction_offset_eV": 0.43, "work_of_separation_J_per_m2": 1.82, "shortest_distance_across_A": 1.94, "interface_dipole_eV": -1.77, "alignment": "staggered (type II), with the lower conduction edge in ScF₃ and the higher valence edge in HfZrO₄"}, "standard_errors": {}, "definitions": {"valence_offset_eV": "The film's valence edge less the substrate's.", "conduction_offset_eV": "The film's conduction edge less the substrate's.", "work_of_separation_J_per_m2": "The energy to part the interface into two relaxed slabs, with the film still strained.", "shortest_distance_across_A": "The shortest distance between an atom of the substrate and one of the film.", "interface_dipole_eV": "How far joining raises the film's levels against the substrate's, from where a common vacuum level puts them."}, "search": ["the learned potential PET-MAD, with D3's dispersion, relaxed 64 placings of 2 pairs of endings, and has a work of separation of 1.80 J/m² for this one", "ScF₃ ends, before relaxing and in one cell of its face, in F, ScF at 1.4 Å, F₂ at 2.9 Å (the cut goes through a plane of F₂, and leaves it partly filled, with F)", "HfZrO₄ ends, before relaxing and in one cell of its face, in O, HfO at 0.7 Å, HfO at 1.1 Å, O₂ at 1.9 Å (the cut goes through a plane of O₂, and leaves it partly filled, with O)", "HfZrO₄'s indices are on its ordered cell's axes, and its (101) is the (-101) face of its parent baddeleyite"], "other_endings": ["in the same DFT with HfZrO₄ ending in O, ZrO at 0.7 Å, ZrO at 1.1 Å, O₂ at 1.9 Å (the cut goes through a plane of O₂, and leaves it partly filled, with O), which ranks 0.12 J/m² behind: valence offset +3.88 eV, conduction offset +0.46 eV, dipole −1.85 eV and work of separation 1.70 J/m², with a bare ionisation energy of 7.23 eV for HfZrO₄ and O–Sc nearest across (its joined cell's furthest atom, of F, moved 2.70 Å; less sure, for a rearranged joined cell, a rearranged bare slab and the start of a reaction or of mixing)"], "bonding": "shortest distance across 1.94 Å (O–Sc, the film's atom first); contacts within 1.17 times their covalent radii and 0.7 Å of both atoms' shortest: O–Sc 5.8 per nm² at 1.94–2.11 Å, Hf–F 8.7 per nm² at 2.09–2.61 Å", "structure": {"cell_A": [[4.032, 5.701, 0.0], [-8.063, 5.701, 0.0], [0.0, 0.0, 53.76]], "symbols": "F Sc F F F Sc F F F Sc F F F Sc F F F Sc F F F Sc F F F Sc F F F Sc F F F Sc F F F Sc F F F Sc F F F Sc F F F Sc F F F Sc F F F Sc F F F Sc F F F Sc F F F Sc F F F Sc F F F Sc F F F Sc F F O Zr O O Zr O O Hf O O Hf O O Zr O O Zr O O Hf O O Hf O O Zr O O Zr O O Hf O O Hf O O Zr O O Zr O O Hf O O Hf O O Zr O O Zr O O Hf O O Hf O O Zr O O Zr O O Hf O O Hf O O Zr O O Zr O O Hf O O Hf O O Zr O O Zr O O Hf O O Hf O O Zr O O Zr O O Hf O O Hf O O Zr O O Zr O O Hf O O Hf O", "substrate_atoms": 84, "positions_from_the_learned_potential_A": [[-4.03, 6.42, 6.79], [-4.03, 5.71, 8.48], [-2.01, 5.47, 8.5], [-4.03, 9.79, 9.71], [-4.03, 7.08, 9.88], [-4.03, 8.56, 11.27], [-2.01, 8.55, 11.29], [-4.03, 7.13, 12.68], [-4.03, 9.98, 12.68], [-4.03, 5.7, 14.11], [-2.02, 5.7, 14.11], [-4.03, 9.98, 15.53], [-4.03, 7.13, 15.53], [-4.03, 8.55, 16.96], [-2.02, 8.55, 16.96], [-4.03, 7.13, 18.38], [-4.03, 9.98, 18.38], [-4.03, 5.7, 19.81], [-2.02, 5.7, 19.81], [-4.03, 9.98, 21.23], [-4.03, 7.13, 21.23], [-4.03, 8.5, 22.56], [-2.05, 8.6, 22.73], [-4.18, 7.46, 24.2], [-4.01, 10.17, 25.85], [-3.94, 5.92, 25.52], [-2.13, 5.84, 24.51], [-2.87, 4.76, 26.77], [-0.0, 0.72, 6.79], [0.01, 0.01, 8.48], [-6.04, 5.47, 8.5], [-0.0, 4.08, 9.71], [0.0, 1.38, 9.88], [0.0, 2.85, 11.27], [-6.04, 8.55, 11.29], [0.0, 1.43, 12.68], [0.0, 4.28, 12.68], [0.0, 0.0, 14.11], [-6.05, 5.7, 14.11], [0.0, 4.28, 15.53], [-0.0, 1.43, 15.53], [-0.0, 2.85, 16.96], [2.02, 2.85, 16.96], [-0.0, 1.43, 18.38], [-0.0, 4.28, 18.38], [0.0, 0.0, 19.81], [-6.05, 5.7, 19.81], [0.0, 4.28, 21.23], [-0.0, 1.43, 21.23], [0.0, 2.81, 22.66], [-6.02, 8.51, 22.54], [-0.12, 1.58, 24.31], [0.42, 4.22, 23.98], [-0.15, 0.86, 26.28], [-5.94, 6.03, 25.83], [1.2, 2.25, 26.99], [-0.0, 6.42, 6.79], [0.01, 5.71, 8.48], [2.02, 5.47, 8.5], [-4.03, 4.08, 9.71], [0.0, 7.08, 9.88], [-4.03, 2.85, 11.27], [-2.01, 2.85, 11.29], [0.0, 7.13, 12.68], [-4.03, 4.28, 12.68], [-0.0, 5.7, 14.11], [2.02, 5.7, 14.11], [-4.03, 4.28, 15.53], [-0.0, 7.13, 15.53], [-4.03, 2.85, 16.96], [-2.02, 2.85, 16.96], [-0.0, 7.13, 18.38], [-4.03, 4.28, 18.38], [-0.0, 5.7, 19.81], [2.02, 5.7, 19.81], [-4.03, 4.28, 21.23], [-0.0, 7.13, 21.23], [-4.01, 2.92, 22.7], [-1.98, 3.1, 22.7], [0.39, 7.06, 23.82], [-4.25, 4.31, 24.17], [-0.26, 5.66, 25.14], [1.77, 6.15, 25.99], [-0.59, 7.35, 26.25], [-0.49, 8.51, 46.97], [-1.95, 7.34, 46.1], [-2.28, 4.97, 46.09], [0.06, 3.89, 45.96], [-0.19, 1.59, 45.8], [1.8, 6.37, 45.41], [-0.85, 6.69, 44.67], [-1.2, 4.51, 44.42], [-3.38, 3.42, 44.2], [-1.06, 2.46, 43.94], [0.99, 7.08, 43.73], [0.55, 5.02, 43.36], [-2.24, 5.35, 42.81], [-3.99, 4.28, 42.28], [-0.33, 7.67, 42.09], [2.01, 6.66, 41.95], [1.65, 4.32, 41.81], [-0.08, 3.19, 41.23], [-2.84, 3.59, 40.78], [0.69, 7.25, 40.29], [-1.36, 6.13, 40.11], [0.95, 5.19, 39.93], [-1.11, 4.07, 39.75], [-1.61, 2.03, 39.26], [-0.33, 8.13, 38.8], [-2.06, 6.97, 38.26], [-2.42, 4.67, 38.09], [-0.08, 3.68, 37.93], [-0.44, 1.37, 37.76], [1.86, 5.92, 37.21], [-0.89, 6.31, 36.76], [-1.39, 4.28, 36.27], [-3.45, 3.15, 36.09], [-1.14, 2.22, 35.91], [0.83, 6.8, 35.73], [0.33, 4.76, 35.24], [-2.42, 5.16, 34.78], [-4.15, 4.0, 34.24], [-0.48, 7.4, 34.06], [1.86, 6.41, 33.91], [1.5, 4.1, 33.73], [-0.23, 2.94, 33.19], [-2.98, 3.34, 32.74], [0.56, 7.0, 32.24], [-1.49, 5.86, 32.13], [0.8, 4.92, 31.87], [-1.27, 3.81, 31.69], [-1.75, 1.78, 31.19], [-0.53, 7.86, 30.82], [-2.23, 6.7, 30.28], [-2.57, 4.51, 30.11], [-0.26, 3.43, 29.81], [-0.58, 1.1, 29.65], [1.69, 5.63, 29.15], [-1.04, 6.03, 28.79], [-1.57, 4.0, 28.23], [-3.41, 2.83, 28.42], [-1.23, 1.95, 27.75], [0.64, 6.64, 27.82], [-0.21, 4.74, 26.86], [3.54, 5.66, 46.97], [2.08, 4.49, 46.1], [-6.31, 7.82, 46.09], [-3.97, 6.74, 45.96], [-4.22, 4.44, 45.8], [-2.24, 9.22, 45.41], [-4.88, 9.54, 44.67], [-5.24, 7.36, 44.42], [-7.41, 6.27, 44.2], [-5.09, 5.31, 43.94], [-3.04, 9.93, 43.73], [-3.48, 7.88, 43.36], [-6.27, 8.2, 42.81], [0.04, 1.43, 42.28], [-4.36, 10.52, 42.09], [-2.02, 9.51, 41.95], [-2.38, 7.17, 41.81], [-4.11, 6.04, 41.23], [-6.87, 6.44, 40.78], [-3.34, 10.1, 40.29], [-5.39, 8.98, 40.11], [-3.08, 8.04, 39.93], [-5.14, 6.92, 39.75], [-5.64, 4.88, 39.26], [3.7, 5.28, 38.8], [1.97, 4.12, 38.26], [-6.45, 7.52, 38.09], [-4.11, 6.53, 37.93], [-4.47, 4.22, 37.76], [-2.17, 8.77, 37.21], [-4.93, 9.17, 36.76], [-5.42, 7.13, 36.27], [-7.48, 6.0, 36.09], [-5.17, 5.07, 35.91], [-3.2, 9.65, 35.73], [-3.7, 7.61, 35.24], [1.61, 2.3, 34.78], [-0.12, 1.15, 34.24], [-4.51, 10.25, 34.06], [-2.17, 9.26, 33.91], [-2.53, 6.95, 33.73], [-4.26, 5.8, 33.19], [-7.01, 6.19, 32.74], [-3.47, 9.86, 32.23], [-5.55, 8.72, 32.05], [-3.26, 7.78, 31.91], [-5.3, 6.65, 31.69], [-5.78, 4.63, 31.24], [-4.5, 10.7, 30.72], [1.83, 3.85, 30.2], [-6.61, 7.29, 29.99], [-4.3, 6.31, 29.84], [-4.61, 3.95, 29.69], [-2.36, 8.46, 29.2], [-5.04, 8.9, 28.67], [-5.56, 6.79, 28.15], [-7.66, 5.69, 28.06], [-5.4, 4.74, 27.98], [-3.34, 9.31, 27.71], [-3.9, 7.34, 26.98]], "relaxed_positions_A": [[-4.03, 6.42, 6.79], [-4.03, 5.71, 8.48], [-2.01, 5.47, 8.5], [-4.03, 9.79, 9.71], [-4.03, 7.08, 9.88], [-4.03, 8.56, 11.27], [-2.01, 8.55, 11.29], [-4.03, 7.13, 12.68], [-4.03, 9.98, 12.68], [-4.03, 5.7, 14.11], [-2.02, 5.7, 14.11], [-4.03, 9.98, 15.53], [-4.03, 7.13, 15.53], [-4.03, 8.55, 16.96], [-2.02, 8.55, 16.96], [-4.03, 7.13, 18.38], [-4.03, 9.98, 18.38], [-4.03, 5.7, 19.81], [-2.02, 5.7, 19.81], [-4.03, 9.98, 21.23], [-4.03, 7.13, 21.23], [-4.04, 8.5, 22.58], [-2.05, 8.58, 22.7], [-4.2, 7.42, 24.17], [-4.04, 10.16, 25.84], [-3.98, 5.89, 25.54], [-2.17, 5.85, 24.49], [-2.82, 4.75, 26.72], [-0.0, 0.72, 6.79], [0.01, 0.01, 8.48], [-6.04, 5.47, 8.5], [-0.0, 4.08, 9.71], [0.0, 1.38, 9.88], [0.0, 2.85, 11.27], [-6.04, 8.55, 11.29], [0.0, 1.43, 12.68], [0.0, 4.28, 12.68], [0.0, 0.0, 14.11], [-6.05, 5.7, 14.11], [0.0, 4.28, 15.53], [0.0, 1.43, 15.53], [0.0, 2.85, 16.96], [2.02, 2.85, 16.96], [0.0, 1.43, 18.38], [0.0, 4.28, 18.38], [0.0, 0.0, 19.81], [-6.05, 5.7, 19.81], [0.0, 4.28, 21.23], [0.0, 1.43, 21.23], [-0.0, 2.81, 22.67], [-6.03, 8.51, 22.52], [-0.14, 1.58, 24.29], [0.39, 4.25, 23.96], [-0.13, 0.85, 26.28], [-5.99, 6.01, 25.72], [1.24, 2.23, 26.96], [-0.0, 6.42, 6.79], [0.01, 5.71, 8.48], [2.02, 5.47, 8.5], [-4.03, 4.08, 9.71], [0.0, 7.08, 9.88], [-4.03, 2.85, 11.27], [-2.01, 2.85, 11.29], [0.0, 7.13, 12.68], [-4.03, 4.28, 12.68], [0.0, 5.7, 14.11], [2.02, 5.7, 14.11], [-4.03, 4.28, 15.53], [0.0, 7.13, 15.53], [-4.03, 2.85, 16.96], [-2.02, 2.85, 16.96], [0.0, 7.13, 18.38], [-4.03, 4.28, 18.38], [0.0, 5.7, 19.81], [2.02, 5.7, 19.81], [-4.03, 4.28, 21.23], [0.0, 7.13, 21.23], [-4.02, 2.91, 22.71], [-1.99, 3.09, 22.69], [0.37, 7.04, 23.82], [-4.27, 4.26, 24.17], [-0.31, 5.65, 25.15], [1.76, 6.18, 25.97], [-0.62, 7.34, 26.25], [-0.48, 8.54, 46.95], [-1.94, 7.37, 46.08], [-2.27, 5.0, 46.07], [0.08, 3.91, 45.94], [-0.18, 1.61, 45.77], [1.81, 6.39, 45.38], [-0.83, 6.71, 44.65], [-1.19, 4.53, 44.4], [-3.37, 3.44, 44.18], [-1.05, 2.49, 43.92], [1.0, 7.1, 43.7], [0.56, 5.05, 43.34], [-2.23, 5.37, 42.79], [-3.98, 4.3, 42.26], [-0.32, 7.69, 42.07], [2.02, 6.68, 41.92], [1.66, 4.34, 41.78], [-0.07, 3.21, 41.21], [-2.83, 3.61, 40.76], [0.71, 7.27, 40.26], [-1.35, 6.15, 40.09], [0.96, 5.22, 39.91], [-1.1, 4.09, 39.73], [-1.6, 2.06, 39.23], [-0.32, 8.15, 38.78], [-2.05, 7.0, 38.24], [-2.41, 4.7, 38.06], [-0.07, 3.7, 37.91], [-0.43, 1.39, 37.73], [1.87, 5.94, 37.19], [-0.88, 6.34, 36.74], [-1.38, 4.3, 36.24], [-3.44, 3.18, 36.06], [-1.13, 2.24, 35.89], [0.84, 6.82, 35.71], [0.34, 4.78, 35.21], [-2.41, 5.18, 34.76], [-4.14, 4.02, 34.22], [-0.47, 7.42, 34.04], [1.88, 6.43, 33.89], [1.51, 4.12, 33.71], [-0.21, 2.97, 33.17], [-2.97, 3.36, 32.72], [0.56, 7.02, 32.22], [-1.48, 5.88, 32.1], [0.82, 4.95, 31.84], [-1.26, 3.83, 31.68], [-1.74, 1.79, 31.16], [-0.51, 7.88, 30.79], [-2.21, 6.72, 30.25], [-2.56, 4.53, 30.09], [-0.24, 3.43, 29.8], [-0.57, 1.11, 29.65], [1.71, 5.64, 29.13], [-1.02, 6.04, 28.77], [-1.54, 4.01, 28.22], [-3.38, 2.85, 28.39], [-1.2, 1.95, 27.73], [0.67, 6.66, 27.8], [-0.18, 4.73, 26.85], [3.56, 5.68, 46.95], [2.09, 4.52, 46.08], [-6.3, 7.85, 46.07], [-3.96, 6.76, 45.94], [-4.21, 4.46, 45.77], [-2.22, 9.24, 45.38], [-4.87, 9.56, 44.65], [-5.22, 7.38, 44.4], [-7.4, 6.29, 44.18], [-5.08, 5.34, 43.92], [-3.03, 9.96, 43.7], [-3.47, 7.9, 43.34], [-6.26, 8.22, 42.79], [0.05, 1.45, 42.26], [-4.35, 10.54, 42.07], [-2.01, 9.53, 41.92], [-2.37, 7.19, 41.78], [-4.1, 6.06, 41.21], [-6.86, 6.46, 40.76], [-3.32, 10.12, 40.26], [-5.38, 9.0, 40.09], [-3.07, 8.07, 39.91], [-5.13, 6.94, 39.73], [-5.63, 4.91, 39.23], [3.71, 5.3, 38.78], [1.98, 4.15, 38.24], [-6.44, 7.55, 38.06], [-4.1, 6.55, 37.91], [-4.46, 4.24, 37.73], [-2.16, 8.79, 37.19], [-4.91, 9.19, 36.74], [-5.41, 7.15, 36.24], [-7.47, 6.03, 36.06], [-5.16, 5.09, 35.89], [-3.19, 9.67, 35.71], [-3.69, 7.63, 35.21], [1.62, 2.33, 34.76], [-0.1, 1.17, 34.22], [-4.5, 10.28, 34.04], [-2.16, 9.28, 33.89], [-2.52, 6.97, 33.71], [-4.25, 5.82, 33.17], [-7.0, 6.21, 32.72], [-3.45, 9.87, 32.21], [-5.53, 8.73, 32.03], [-3.24, 7.8, 31.88], [-5.29, 6.67, 31.68], [-5.77, 4.64, 31.2], [-4.48, 10.71, 30.7], [1.84, 3.86, 30.19], [-6.6, 7.3, 29.98], [-4.28, 6.32, 29.82], [-4.59, 3.97, 29.66], [-2.33, 8.48, 29.15], [-5.02, 8.91, 28.67], [-5.56, 6.8, 28.17], [-7.63, 5.69, 28.04], [-5.34, 4.77, 27.91], [-3.35, 9.3, 27.68], [-3.92, 7.34, 26.96]], "largest_force_eV_per_A": 0.023}, "notes_on_the_results": {"warnings": ["ScF₃'s bare levels, and so the dipole, are those of its partly filled plane, and may be far from a real surface's. So may the line-up, where the crystals hardly bond.", "HfZrO₄'s bare levels, and so the dipole, are those of its partly filled plane, and may be far from a real surface's. So may the line-up, where the crystals hardly bond.", "The joined cell has rearranged, moving an atom of F in ScF₃ by 2.7 Å, and another search could end elsewhere.", "The crystals have begun to react or mix, and the values include that. These atoms have lost at least half of their shortest bonds to their own crystal, and are bonded to the other: 1 F of ScF₃ (from Sc to Hf).", "Alone, the slab of ScF₃ has rearranged, moving an atom of F by 1.5 Å. Its bare levels are that slab's, and the work is measured against it."]}, "run_times": ["structure search with the learned potential PET-MAD and D3 (204 atoms): 644 s on 16 vCPUs (AMD EPYC).", "r²SCAN+rVV10 potentials and edges of a bulk crystal in our DFT code, 2 runs (4 to 12 atoms): 6 s each on 16 vCPUs (AMD EPYC).", "HSE06 band edges of a bulk crystal in our DFT code, 2 runs (4 to 12 atoms): 5 to 9 s each on 16 vCPUs (AMD EPYC).", "r²SCAN+rVV10 relaxation of a slab in our DFT code, 5 runs (84 to 204 atoms): 41 to 516 s each on 16 vCPUs (AMD EPYC, Intel Xeon).", "r²SCAN+rVV10 single point of a slab in our DFT code, 5 runs (84 to 204 atoms): 31 to 271 s each on 16 vCPUs (AMD EPYC)."]}